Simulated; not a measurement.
{"formula": "CaS2O7", "space_group": "P-1", "property": "a calculation that gave no result", "of": {"calculation": "band gap's change with temperature"}, "method": {"name": "the non-adiabatic theory of Allen, Heine and Cardona, with r²SCAN's electrons and harmonic phonons from displaced atoms in a supercell", "program": "VASP 6.6.1, and our DFT code for the ground state and the response to a field"}, "notes": ["The remaining notes are on the crystal's structure and ground state.", "The gap in r²SCAN is typically 20 to 30% too narrow, by our tests."], "structure": {"cell": {"a": 5.326, "b": 7.435, "c": 9.003, "alpha": 92.86, "beta": 96.16, "gamma": 107.71}, "sites": [["Ca", "1a", 0, 0, 0], ["Ca", "1h", 0.5, 0.5, 0.5], ["S", "2i", 0.0013, 0.3589, 0.7358], ["S", "2i", 0.3476, 0.7396, 0.8136], ["O", "2i", 0.0806, 0.7938, 0.1697], ["O", "2i", 0.1459, 0.8323, 0.8194], ["O", "2i", 0.1517, 0.3217, 0.6198], ["O", "2i", 0.2071, 0.5634, 0.3162], ["O", "2i", 0.2116, 0.5225, 0.8563], ["O", "2i", 0.4251, 0.7237, 0.6654], ["O", "2i", 0.4338, 0.194, 0.0669]], "relaxed_in": "r²SCAN", "starting_structure": "a guess, made by putting other elements into another crystal's structure, and relaxing or resizing it with learned potentials"}, "ground_state": {"method": "r²SCAN", "program": "our DFT code", "energy_above_hull_meV_per_atom": 0, "magnetic_order": "none"}, "notes_on_the_results": {"notes": ["In VASP's runs for the vibrations, its electrons didn't reach self-consistency within our tolerance and number of steps."]}, "run_times": {"this_calculation": ["Our DFT code, r²SCAN single point (20 atoms, 30 k-points): 16 s on 4 vCPUs (Intel Xeon).", "Our DFT code, r²SCAN DFPT permittivity and Born charges with their ground state (20 atoms, 30 k-points, further k-points of its own for the field's response): 15 s on 16 vCPUs (AMD EPYC).", "The learned potential PET-OMAD, relaxation, and quasi-harmonic phonons in supercells (20-atom unit cell): 5.1 min on 16 vCPUs (AMD EPYC).", "The learned potential PET-MAD, relaxation, and quasi-harmonic phonons in supercells (20-atom unit cell): 5.6 min on 16 vCPUs (AMD EPYC)."]}}